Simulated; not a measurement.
{"property": "how strain changes a point defect's energies", "host": "monoclinic ZrO2", "formula": "ZrO2", "defect": "C on a site of O paired with Cl on a site of O", "symbol": "C_O–Cl_O", "method": "Plane-wave PAW DFT, in a supercell of 144 sites with one k-point away from Γ, Gaussian smearing of 0.01 eV and no symmetry, at 0 K and without vibrations, dispersion or spin–orbit coupling. Each charge starts from its own lowest site, structure and spin, which a search of many sites, rebonded shapes and random moves had found in r²SCAN and HSE06, without strain and with an older build. HSE06 relaxed the atoms to 0.005 eV/Å without strain, and to 0.01 at each strain of the series. DD-r²SCAN and r²SCAN each moved the atoms again, without strain. Each method has its own lattice and elastic constants, and its cutoff's middle is 510 eV in HSE06, 570 eV in DD-r²SCAN and 570 eV in r²SCAN. DD-r²SCAN is a dielectric-dependent global hybrid on r²SCAN, whose 20.6% of exact exchange is the inverse of r²SCAN's optical permittivity. Each relaxed cell was searched for lower electronic states, with an open shell's net spin held. A strained one starts from the unstrained structure and magnetic order, so another form may come lower under strain. Dipoles come from the stress less the perfect supercell's, averaged over the defect's own symmetry. Charged formation energies have Kumagai and Oba's correction, with r²SCAN's static permittivity and its slope in the strain. Their dipoles take the band edge's own slope, in place of the program's estimated offset.", "known_error": "Against measurements, and as a share of their mean size, HSE06 missed the volumes of 12 dopants in Si, Ge, GaAs and diamond by 20% on average, the pressure shifts of 16 levels in Si, Ge, GaAs and InP by 19%, and the traceless dipoles of 6 defects in Si and diamond by 26%, with every clear sign right. Most of those levels' shifts are largely the band's own. No other host was checked, and so no oxide or nitride.", "definitions": "Strain and stress are positive in tension. The conventional cell's a lies along x and its b in the plane of x and y, and tensors are listed as xx, yy, zz, yz, xz and xy. The elastic dipole is minus the formation energy's slope in the strain, with the atoms' chemical potentials fixed. The relaxation volume is that energy's slope in the pressure, where 1 Å³ is 6.24 meV/GPa. It's the crystal's change of volume at a fixed number of sites. An atom's listed neighbours are only its nearest, and may leave out bonds that are over about a tenth longer. A charged defect's values depend on where its electrons go, and have the Fermi level tied to the valence band's top unless they name the conduction band. Where a strain splits either edge, dipoles and slopes take its mean, while the series takes the highest valence state and the lowest conduction one. Under biaxial strain the crystal is a film on the named plane with a free face, and under uniaxial stress a bar along the named direction with free sides, both by linear elasticity. The values hold only for the printed form and its copies under the host's symmetry. Any form on an unlike site or along an unlike bond wasn't strained, though it can lie close in energy and have slopes of the other sign.", "notes": ["By the search it can also take the charge +4 and +7, at which it wasn't strained.", "All the methods share a supercell and k-point that needn't have the host's symmetry. Where an unpaired electron has nearly equal orbitals to choose from, that can pick one or turn the dipole.", "In HSE06 the charge -2 has a carrier that is only weakly bound, and spreads over many atoms. Its dipole's shape and axis may follow the supercell and its k-point, so those, its slopes and its series away from pure pressure are unreliable in every method."], "host_crystal": {"space_group": "P2_1/c", "a_b_c_Å": {"HSE06": [5.15, 5.197, 5.323], "DD-r²SCAN": [5.135, 5.199, 5.305], "r²SCAN": [5.153, 5.225, 5.33]}, "β_in_HSE06_degrees": 99.6, "volume_per_atom_Å3": {"HSE06": 11.71, "DD-r²SCAN": 11.65, "r²SCAN": 11.8}, "bulk_modulus_GPa": {"HSE06": 203, "DD-r²SCAN": 185, "r²SCAN": 176}, "elastic_constants_in_HSE06_GPa": {"C11": 344, "C12": 177, "C13": 107, "C15": 45, "C22": 393, "C23": 170, "C25": -6, "C33": 293, "C35": 1, "C44": 87, "C46": -10, "C55": 92, "C66": 130}, "band_gap_eV": {"HSE06": 5.3, "DD-r²SCAN": 6.02, "r²SCAN": 4.15}, "gap_under_pressure_meV_per_GPa": {"HSE06": -3.6, "DD-r²SCAN": 1.9, "r²SCAN": 0.8}, "dipole_to_add_per_unit_charge_for_the_conduction_band_in_HSE06_eV": [0.1, 3.7, -3.5, 0.0, -2.1, 0.0]}, "states": [{"charge": 3, "net_spin_μB": 0, "structure_in_HSE06": {"point_group_within_0.1_Å": "1", "in_words": "One C lies between the sites, with 2 O at 1.43 to 1.49 Å. One Cl lies between the sites, with 2 Zr at 2.44 to 2.55 Å, 5 O at 2.72 to 2.88 Å, 1 Zr at 2.73 Å and 1 Zr at 3.04 Å. A site of O, which in the perfect crystal has 3 neighbours at a mean 2.08 Å, is empty, with 3 Zr at 2.13 to 2.26 Å from its middle. A site of O, which in the perfect crystal has 3 neighbours at a mean 2.08 Å, is empty, with 2 Zr at 2.23 to 2.31 Å and 1 Zr at 2.47 Å from its middle. The host's other largest moves are O by 0.76 Å, O by 0.43 Å, Zr by 0.42 Å and O by 0.36 Å.", "nearest_atoms_Å": ["C -0.92 -1.94 -0.04", "Cl 0.60 1.10 -0.08", "O -0.04 -2.85 0.62", "O -1.72 -2.88 -0.88", "Zr 1.69 -1.95 -0.18", "Zr -1.69 0.39 0.37", "Zr 1.16 0.97 2.59", "Zr -0.87 -1.56 -2.44", "Zr 1.72 3.39 -0.22", "O 2.56 2.19 1.52", "O -0.60 -0.08 2.14", "O 2.29 -0.56 1.33", "O 0.98 2.76 -2.20", "O 2.69 -0.44 -1.33", "Zr 2.05 1.08 -2.76"]}, "Bader_charges_and_volumes_in_HSE06": "C +0.06 e and 9.4 Å³; Cl -0.72 e and 19.6 Å³; the perfect host's O -1.36 e and 12.7 Å³; the perfect host's Zr +2.73 e and 9.8 Å³", "elastic_dipole_eV": {"HSE06": [5.3, 13.0, 17.6, -4.4, 1.8, 8.2], "DD-r²SCAN": [3.3, 13.2, 12.8, -4.1, 2.0, 8.3], "r²SCAN": [4.1, 13.1, 13.1, -4.0, 1.8, 7.8]}, "relaxation_volume_Å3": {"HSE06": 9.3, "DD-r²SCAN": 7.0, "r²SCAN": 8.0}, "relaxation_volume_with_the_Fermi_level_at_the_conduction_band_Å3": {"HSE06": 7.6, "DD-r²SCAN": 7.9, "r²SCAN": 8.3}, "slopes_of_the_formation_energy": {"meV_per_%_of_biaxial_strain": {"(0 0 1)": {"HSE06": -9, "DD-r²SCAN": -28, "r²SCAN": -34}}, "meV_per_%_of_strain_under_uniaxial_stress": {"[1 0 0]": {"HSE06": 31, "DD-r²SCAN": 41, "r²SCAN": 32}}}}, {"charge": -1, "net_spin_μB": 0, "structure_in_HSE06": {"point_group_within_0.1_Å": "1", "in_words": "One Cl has 3 Zr at 2.43 to 2.60 Å, 6 O at 2.59 to 2.90 Å, 1 C at 2.81 Å and 1 Zr at 2.92 Å, and lies 0.88 Å from a site of O, which in the perfect crystal has 3 neighbours at a mean 2.08 Å. One C has 4 Zr at 2.13 to 2.18 Å, and lies 0.15 Å from a site of O, which in the perfect crystal has 4 neighbours at a mean 2.21 Å. The host's other largest moves are O by 0.37 Å and Zr by 0.31 Å.", "nearest_atoms_Å": ["Cl -1.36 0.10 -0.31", "C 1.37 -0.13 0.29", "Zr -0.02 -1.26 1.44", "Zr 2.51 -1.60 -0.79", "Zr 2.12 1.31 1.72", "Zr 0.61 1.06 -1.37", "Zr -2.77 -1.84 -0.86", "O -3.83 -0.19 0.43", "O -1.38 0.09 2.30", "O -1.20 2.29 -1.76", "O -3.30 -0.28 -2.25", "O -1.82 -2.40 0.94", "O -0.42 0.17 -3.06", "Zr -2.97 1.31 1.80"]}, "Bader_charges_and_volumes_in_HSE06": "Cl -0.70 e and 18.2 Å³; C -1.88 e and 15.5 Å³", "elastic_dipole_eV": {"HSE06": [26.5, 12.7, 22.3, -2.9, -1.3, 6.8], "DD-r²SCAN": [29.9, 13.0, 27.9, -3.1, -1.9, 7.0], "r²SCAN": [28.6, 13.1, 26.4, -3.0, -1.7, 6.8]}, "relaxation_volume_Å3": {"HSE06": 18.2, "DD-r²SCAN": 25.3, "r²SCAN": 25.2}, "relaxation_volume_with_the_Fermi_level_at_the_conduction_band_Å3": {"HSE06": 18.7, "DD-r²SCAN": 25.0, "r²SCAN": 25.1}, "slopes_of_the_formation_energy": {"meV_per_%_of_biaxial_strain": {"(0 0 1)": {"HSE06": -186, "DD-r²SCAN": -153, "r²SCAN": -157}}, "meV_per_%_of_strain_under_uniaxial_stress": {"[1 0 0]": {"HSE06": -191, "DD-r²SCAN": -244, "r²SCAN": -227}}}}, {"charge": -2, "net_spin_μB": 1, "structure_in_HSE06": {"point_group_within_0.04_Å": "1", "in_words": "One Cl has 2 Zr at 2.40 to 2.43 Å, 4 O at 2.61 to 2.90 Å, 1 Zr at 2.64 Å and 1 C at 2.72 Å, and lies 0.72 Å from a site of O, which in the perfect crystal has 3 neighbours at a mean 2.08 Å. One C has 4 Zr at 2.12 to 2.20 Å, and lies on a site of O, which in the perfect crystal has 4 neighbours at a mean 2.21 Å. The host's other largest moves are Zr by 0.41 Å, O by 0.35 Å and O by 0.34 Å. The largest moments, in μB, are 0.40 on Zr.", "nearest_atoms_Å": ["Cl -1.06 -0.45 -0.74", "C 1.06 0.42 0.72", "Zr 1.79 1.84 2.12", "Zr -0.36 -0.77 1.79", "Zr 2.17 -1.08 -0.40", "Zr 0.23 1.61 -0.93", "Zr -3.24 -1.41 -0.43", "O -1.84 -2.91 -1.15", "O -0.59 0.95 -2.99", "O -2.24 -1.88 1.38", "O 0.66 -2.39 0.57", "O -4.76 -2.38 0.66"]}, "Bader_charges_and_volumes_in_HSE06": "Cl -0.72 e and 18.7 Å³; C -1.86 e and 15.0 Å³", "elastic_dipole_eV": {"HSE06": [22.5, 23.3, 4.7, -2.1, -0.5, 5.5], "DD-r²SCAN": [23.5, 22.8, 7.2, -1.9, -0.6, 5.1], "r²SCAN": [22.3, 21.8, 6.3, -1.9, -0.3, 5.5]}, "relaxation_volume_Å3": {"HSE06": 11.3, "DD-r²SCAN": 12.5, "r²SCAN": 12.3}, "relaxation_volume_with_the_Fermi_level_at_the_conduction_band_Å3": {"HSE06": 12.5, "DD-r²SCAN": 11.9, "r²SCAN": 12.1}, "slopes_of_the_formation_energy": {"meV_per_%_of_biaxial_strain": {"(0 0 1)": {"HSE06": -415, "DD-r²SCAN": -393, "r²SCAN": -380}}, "meV_per_%_of_strain_under_uniaxial_stress": {"[1 0 0]": {"HSE06": -128, "DD-r²SCAN": -136, "r²SCAN": -129}}}}], "levels": [{"transition": "(+3/-1)", "notes": ["These charges' lowest forms are different centres, on unlike sites, along unlike axes or with their parts exchanged. So this level and its shifts hold only if the defect can move from one to the other."], "above_the_valence_band_eV": {"HSE06": 2.89, "DD-r²SCAN": 3.26, "r²SCAN": 2.12}, "growth_of_its_distance_from_the_valence_band_meV_per_GPa": {"HSE06": 14, "DD-r²SCAN": 29, "r²SCAN": 27}, "growth_of_its_distance_from_the_conduction_band_meV_per_GPa": {"HSE06": -17, "DD-r²SCAN": -27, "r²SCAN": -26}}, {"transition": "(-1/-2)", "notes": ["In r²SCAN it lies outside the gap."], "above_the_valence_band_eV": {"HSE06": 5.21, "DD-r²SCAN": 5.52, "r²SCAN": 4.22}, "growth_of_its_distance_from_the_valence_band_meV_per_GPa": {"HSE06": -43, "DD-r²SCAN": -80, "r²SCAN": -80}, "growth_of_its_distance_from_the_conduction_band_meV_per_GPa": {"HSE06": 39, "DD-r²SCAN": 81, "r²SCAN": 81}}], "agreement_of_the_methods": "Each of the defect's volumes and slopes has 3 methods. Of the 16 that aren't close to zero, they agree on every sign, and their range is a median 24% of the largest size. They agree on the order of the charges' volumes.", "series_in_HSE06": {"hydrostatic_pressure": {"volume_change_%": [-1.5, 0.0, 1.5], "pressure_GPa": [2.91, 0.0, -3.05], "band_gap_eV": [5.294, 5.296, 5.311], "charge_+3": {"change_in_formation_energy_meV": [146, 0, -213], "the_same_at_the_conduction_band_meV": [140, 0, -168], "mean_distance_from_C_to_its_2_nearest_O_Å": [1.461, 1.458, 1.455], "mean_distance_from_Cl_to_its_3_nearest_Zr_Å": [2.568, 2.572, 2.574]}, "charge_-1": {"change_in_formation_energy_meV": [382, 0, -319], "mean_distance_from_Cl_to_its_3_nearest_Zr_Å": [2.486, 2.497, 2.506], "mean_distance_from_C_to_its_4_nearest_Zr_Å": [2.147, 2.158, 2.169]}, "charge_-2": {"change_in_formation_energy_meV": [223, 0, -221], "mean_distance_from_Cl_to_its_3_nearest_Zr_Å": [2.503, 2.493, 2.479], "mean_distance_from_C_to_its_4_nearest_Zr_Å": [2.146, 2.157, 2.169]}, "(+3/-1)_between_different_centres_above_the_valence_band_eV": [2.946, 2.887, 2.86], "(-1/-2)_above_the_valence_band_eV": [5.054, 5.212, 5.31]}, "biaxial_strain_on_(0 0 1)": {"strain_%": [-2.0, -1.0, 0.0, 1.0, 2.0], "stress_GPa": [-8.19, -4.09, 0.0, 3.97, 7.74], "volume_change_per_unit_strain": 1.05, "band_gap_eV": [5.553, 5.396, 5.296, 5.226, 5.17], "rise_of_the_valence_top_beyond_its_mean_slope_meV": [-42, -12, 0, -10, -36], "charge_+3": {"change_in_formation_energy_meV": [-81, -24, 0, -44, -159], "the_same_at_the_conduction_band_meV": [690, 276, 0, -254, -537], "mean_distance_from_C_to_its_2_nearest_O_Å": [1.45, 1.454, 1.458, 1.463, 1.471], "mean_distance_from_Cl_to_its_3_nearest_Zr_Å": [2.573, 2.57, 2.572, 2.577, 2.587]}, "charge_-1": {"change_in_formation_energy_meV": [390, 188, 0, -187, -384], "mean_distance_from_Cl_to_its_3_nearest_Zr_Å": [2.503, 2.501, 2.497, 2.49, 2.477], "mean_distance_from_C_to_its_4_nearest_Zr_Å": [2.149, 2.153, 2.158, 2.163, 2.168]}, "charge_-2": {"change_in_formation_energy_meV": [980, 452, 0, -391, -740], "mean_distance_from_Cl_to_its_3_nearest_Zr_Å": [2.466, 2.481, 2.493, 2.503, 2.513], "mean_distance_from_C_to_its_4_nearest_Zr_Å": [2.147, 2.152, 2.157, 2.163, 2.168]}, "(+3/-1)_between_different_centres_above_the_valence_band_eV": [3.005, 2.94, 2.887, 2.851, 2.831], "(-1/-2)_above_the_valence_band_eV": [5.802, 5.476, 5.212, 5.008, 4.855], "notes": ["At -2% and -1%, (-1/-2) lies in the conduction band, so the charge -2 isn't stable in the gap there, though the supercell holds it."]}, "uniaxial_stress_along_[1 0 0]": {"strain_%": [-1.0, 0.0, 1.0], "stress_GPa": [-2.3, 0.0, 2.43], "volume_change_per_unit_strain": 0.47, "band_gap_eV": [5.296, 5.296, 5.285], "charge_+3": {"change_in_formation_energy_meV": [-32, 0, 16], "the_same_at_the_conduction_band_meV": [-33, 0, -17], "mean_distance_from_C_to_its_2_nearest_O_Å": [1.458, 1.458, 1.458], "mean_distance_from_Cl_to_its_3_nearest_Zr_Å": [2.572, 2.572, 2.573]}, "charge_-1": {"change_in_formation_energy_meV": [199, 0, -183], "mean_distance_from_Cl_to_its_3_nearest_Zr_Å": [2.493, 2.497, 2.5], "mean_distance_from_C_to_its_4_nearest_Zr_Å": [2.157, 2.158, 2.159]}, "charge_-2": {"change_in_formation_energy_meV": [126, 0, -132], "mean_distance_from_Cl_to_its_3_nearest_Zr_Å": [2.503, 2.493, 2.483], "mean_distance_from_C_to_its_4_nearest_Zr_Å": [2.156, 2.157, 2.158]}, "(+3/-1)_between_different_centres_above_the_valence_band_eV": [2.945, 2.887, 2.837], "(-1/-2)_above_the_valence_band_eV": [5.139, 5.212, 5.263]}}, "run_times": ["HSE06 relaxation and search for lower states of the perfect supercell, in the DFT code (144 atoms): 37 s on one H200.", "HSE06 relaxation and search for lower states, in the DFT code, 3 runs (144 atoms): 38 to 43 s each on one H100.", "HSE06 relaxations and searches for lower states under strain of the perfect supercell, in the DFT code, 2 runs (144 atoms): 54 to 107 s each on one H100.", "HSE06 relaxations and searches for lower states under strain of the perfect supercell, in the DFT code (144 atoms): 51 s on one H200.", "HSE06 relaxations and searches for lower states under strain, in the DFT code, 3 runs (144 atoms): 221 to 271 s each on one H100.", "DD-r²SCAN relaxation and search for lower states of the perfect supercell, in the DFT code (144 atoms): 49 s on one H200.", "DD-r²SCAN relaxation and search for lower states, in the DFT code, 3 runs (144 atoms): 46 to 56 s each on one H100.", "r²SCAN relaxation and search for lower states of the perfect supercell, in the DFT code (144 atoms): 147 s on 8 vCPUs (AMD EPYC).", "r²SCAN relaxation and search for lower states, in the DFT code, 3 runs (144 atoms): 286 to 344 s each on 8 vCPUs (AMD EPYC 9755, Intel Xeon)."]}